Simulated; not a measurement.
{"formula": "BaRhPtSn2", "space_group": "P4/nmm", "property": "orbital make-up of the electronic states", "method": {"name": "r²SCAN, with Löwdin's projections of the states", "program": "our DFT code", "known_error": "In our tests on 61 crystals, our DFT code and VASP agreed within 0.05 eV on a centre and 1 point on a share nine times in ten, but another choice of orbitals often changes a share by 10 to 60% of itself, and typically moves a centre by 0.1 eV, or by 0.3 for an early metal's d and 0.7 for a metal's p."}, "notes": ["Our DFT code projects the states on free atoms' orbitals, made orthogonal by Löwdin's method, and our own script averages over energy, so counts and shares are approximate.", "A shell's centre is the mean energy of the middle 80% of its filled states, over all its element's atoms, and its marks are the means around their 10% and 90% points. Its count includes its share of the bonds, so a formally empty shell has one too.", "Energies are from the Fermi level, and states are counted down to −12 eV, or −17 for Ba 5p, Sn 5s and Sn 5p. A shell may have gaps between its marks, so its centre is a mean and needn't be a level. Weight in a distant band can pull a mark far out, and the centre too.", "Densities of states are of both spins, and are converged to about 5%, except beside narrow peaks and in dips. Those at the Fermi level are averaged over about 0.1 eV, so beside a steep edge they take in its tail.", "The rest of the states lies in shells that aren't named, such as most elements' outer s, or in no orbital, as between the atoms. Most metals' empty p shells aren't projected on, so their neighbours' counts and shares take in part of that weight.", "The empty d shell of Ba is projected on for the shares, and not for the counts.", "The d shell of Ba is wide enough to take in part of the neighbours' states, so its weight at the Fermi level can be too high.", "These states are calculated without spin–orbit coupling, which would split Ba 5p, Pt 5d and Sn 5p."], "caution": "The crystal's structure or ground state is in some doubt; see the notes after the results.", "structure": {"origin_choice": 2, "cell": {"a": 4.674, "c": 10.864}, "sites": [["Ba", "2c", 0.25, 0.25, 0.2457], ["Rh", "2a", 0.75, 0.25, 0], ["Pt", "2c", 0.25, 0.25, 0.629], ["Sn", "2b", 0.75, 0.25, 0.5], ["Sn", "2c", 0.25, 0.25, 0.8825]], "relaxed_in": "r²SCAN", "starting_structure": "a guess, made by putting other elements into another crystal's structure, and relaxing or resizing it with learned potentials"}, "values": {"filled_shells": {"Ba 5p": {"electrons_per_atom": 6.0, "centre_eV": -13.38, "lower_mark_eV": -13.5, "upper_mark_eV": -12.4}, "Rh 4d": {"electrons_per_atom": 8.6, "centre_eV": -2.33, "lower_mark_eV": -3.8, "upper_mark_eV": -1.3}, "Pt 5d": {"electrons_per_atom": 9.1, "centre_eV": -3.32, "lower_mark_eV": -4.7, "upper_mark_eV": -1.8}, "Sn 5s": {"electrons_per_atom": 1.5, "centre_eV": -7.58, "lower_mark_eV": -9.4, "upper_mark_eV": -2.4}, "Sn 5p": {"electrons_per_atom": 2.8, "centre_eV": -3.04, "lower_mark_eV": -6.4, "upper_mark_eV": -0.5}}, "states_at_the_fermi_level_per_eV_per_atom": 0.62, "mean_states_per_eV_per_atom_in_ranges_from_the_fermi_level": {"−1.5 to 0 eV": 0.53, "−0.3 to 0 eV": 0.52, "0 to 0.3 eV": 0.59, "0 to 1.5 eV": 0.5}, "shares_at_the_fermi_level_percent": {"Sn 5p": 36, "Rh 4d": 26, "Ba 5d": 17, "Pt 5d": 8, "Sn 5s": 3, "the rest": 8}, "states_at_the_fermi_level_per_eV_per_atom_of_its_element": {"Ba 5d": 0.54, "Rh 4d": 0.81, "Pt 5d": 0.26, "Sn 5s": 0.047, "Sn 5p": 0.56}}, "ground_state": {"method": "r²SCAN", "program": "our DFT code", "energy_above_hull_meV_per_atom": 0, "magnetic_order": "ferromagnetic", "kind_of_order_is_decided_in_this_method": false}, "notes_on_the_results": {"notes": ["Within 1.5 eV of the Fermi level the density of states, per eV and atom and averaged over about 0.1 eV, is highest (0.81) at the lower end of that range. Within 1.5 eV of the Fermi level it is lowest (0.40) at the upper end of that range.", "The remaining notes are on the crystal's structure and ground state.", "The magnetic order is undecided, since the lowest states are too close to rank with confidence. DFT often gives a metal weak moments that the real one lacks, so this one's may not be real."]}, "run_times": {"this_property": ["Our DFT code, r²SCAN single point with density of states, 2 runs (10 atoms, 256 k-points, 1,176-point k-mesh for the density of states, spin-polarised): 52 to 64 s each on 16 vCPUs (AMD EPYC).", "Of these, the runs added for the analysis of the shells (methods run: r²SCAN) used 17 vCPU-minutes.", "Of these, the runs added for the analysis of the Fermi level (methods run: r²SCAN) used 14 vCPU-minutes.", "A calculation may also rest on runs that weren't added for it."]}}